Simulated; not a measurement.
{"property": "local vibrational modes of a defect", "host": "3C-SiC", "formula": "SiC", "defect": "P on a site of Si paired with a vacancy of Si", "symbol": "P_Si–v_Si", "charge": "-1", "space_group_of_the_host": "F-43m", "series": ["Local modes of P on a site of Si paired with another defect, in 3C-SiC", "Local modes of P_Si–v_Si in 3C-SiC, by charge", "Local modes of P_Si–v_Si(-1) across hosts"], "method": "Every value is calculated by DFT, and not measured, in the plane-wave PAW program VASP 6.6.1, and is in the meta-GGA r²SCAN unless it's under another method's name. The cell has 90 sites, on the lattice of r²SCAN in our DFT code, with one mean-value k-point, a cutoff of 500 eV and the PAW files C_GW_new, P_GW and Si. Its charge has a uniform background, and its forces no correction for that. Each run began with a rough one in PBEsol, from neutral atoms, whose mismatch in charge can set off a BRMIX warning there. The form and spin that it starts from were the lowest at this charge in HSE06, in a search of many sites, shapes and spins in our DFT code, on an earlier build, in which this charge is stable for some Fermi levels. That leaves out states whose carrier spreads into the host's bands. Such a search misses a lower form in about 4% of cases. r²SCAN relaxed that start, and moved the light atom (P#1) by ±0.02 Å along three axes. The other force constants began as the perfect supercell's in r²SCAN, with guessed springs for new bonds. Those that a local mode needs were then calculated, by further moves along it, until at least 95% of it lay along calculated moves. That analysis is by our own code. To compare methods, the screened hybrid HSE06 and the GGAs PBEsol and RPBE were each set to relax the defect in that cell, and to move it there along the highest of those modes, up to three (only the highest of a degenerate set), allowing for a small change in their shape. All keep that one lattice. Each method's own would change its values. There is no dispersion term, spin–orbit coupling, temperature or zero-point expansion of the lattice.", "lab_check": "For modes of heavier atoms, r²SCAN passed a check against 45 measured lines in semiconductors, with none in an oxide. It found no mode for one. Its harmonic values of the rest were 2.0% off on average and 9% at worst, and its changes between defects in one host were 8% off, with the right sign in 269 of the 270 that were over 3%. HSE06 was about 2% off, and PBEsol and RPBE 3 to 4% too low. Over both H and heavier atoms, 45 isotope shifts were 4.6% off. Most of the measured lines were read in abstracts, reviews and tables, and no mode in a gap of the host's bands was among them.", "known_error": "In 95 defects in oxides, nitrides and other crystals with wide gaps, a cell of about twice this size changed local modes by 0.5% on average and 2.6% at most, but for one that relaxed otherwise. A 2×2×2 k-mesh changed those of about 120 defects by 0.2% on average and 3% at most. Harder PAW files at 950 eV changed 115 defects' modes by 0.5% on average and 7% at most. Moving every atom changed three defects' by at most 0.2%. A mode near a band's edge can count as local in one cell and not in another, and one can be missed if it's weakly localised, above all in a gap, or if it lies mostly on a displaced neighbour. Under 1,000 cm⁻¹ HSE06's values, which come from its forces, are now and then rough. ", "definitions": "A local mode here lies outside the perfect crystal's phonon bands (over 1% above their top, or in a gap and 2.5% clear of them), and has at least 30% of its kinetic energy on the light atoms and their neighbours. The defect's other atoms may have modes of their own, which are given apart, and only where they were calculated and lie over 2% above the bands. The point group is that of the atoms within about 3 Å of the defect, to 0.05 Å. Modes that it makes degenerate are given as one, at their mean, since the cell's shape and its k-points can split them, and can lower the point group too. Wavenumbers are harmonic unless they're called anharmonic, and are for each element's commonest isotope. Whether a mode shows in infrared absorption or Raman scattering isn't calculated. A light atom's force constants and own wavenumbers are with every other atom held, along its three principal axes, and aren't lines of a spectrum. Its quartiles are those of the wavenumbers among which its kinetic energy along that axis is shared once all atoms move. Inside the host's bands these are rough, since they rest mostly on the perfect crystal's force constants, and are no sharp lines. A small v is a vacancy.", "structure_in_r²SCAN": {"shape": "One P lies on a 4-fold site of Si, with 4 C at 1.70 to 1.85 Å. A 4-fold site of Si is empty, 3.05 Å from the P.", "point_group": "Cs", "atoms_Å": {"P#1": "0.000 0.000 0.000", "C#2": "0.941 -1.070 -0.935", "C#3": "1.024 1.095 1.077", "C#4": "-1.074 1.094 -1.027", "C#5": "-1.108 -0.990 1.107", "C#6": "3.339 -1.114 -3.348", "C#7": "3.353 1.241 -0.981", "C#8": "1.004 1.225 -3.344"}, "largest_force_left_eV/Å": 0.008}, "electrons_in_r²SCAN": {"net_spin_μB": 2, "moments_in_the_atoms'_spheres_μB": {"C#6": 0.32, "C#7": 0.36, "C#8": 0.28}, "least_gap_within_one_spin_at_the_k_point_eV": 0.63, "energies_of_other_net_spins_above_it_unrelaxed_eV": {"0 μB, with every electron paired (opposed spins weren't tried, and may lie lower)": 0.72, "4 μB": 1.43}}, "top_of_the_host's_phonon_bands_in_r²SCAN": "965 cm⁻¹, from the force constants of a perfect cell of 216 sites. Those lack the long-range field of the longest longitudinal optical waves, which may lie higher, or in a gap. Without that field a gap among the optical bands can also close, and a mode in it then isn't listed.", "local_modes": [{"r²SCAN_wavenumber_cm⁻¹": 992, "degeneracy": 1, "lies": "3% above the host's phonon bands, but so near them that the longest longitudinal optical waves, which the cell lacks, may reach it", "motion": "It mainly stretches C#2–P#1.", "shares_of_its_kinetic_energy": {"C#2": 0.69, "P#1": 0.13}, "moves_for_a_longest_of_1": {"P#1": "-0.14 0.18 0.14", "C#2": "0.45 -0.77 -0.44", "C#5": "-0.03 -0.04 0.03", "C#6": "-0.08 -0.08 0.06", "C#7": "0.06 -0.02 -0.04", "C#8": "0.02 -0.04 -0.07"}, "changes_of_bonds_with_those_moves": {"P#1–C#2": 1.25}, "isotopes_in_r²SCAN": [{"change": "¹³C in place of ¹²C at C#2", "no_value": "It then mixes with other modes, or no longer counts as local."}], "by_method_cm⁻¹": {"r²SCAN": 992, "HSE06": 1003, "PBEsol": 979, "RPBE": 975, "r²SCAN on a shifted 2×2×2 k-mesh": 1000}, "methods'_range_as_%_of_their_mean": 2.8}, {"r²SCAN_wavenumber_cm⁻¹": 722, "degeneracy": 1, "lies": "in the gap between the host's phonon bands, from 644 to 743 cm⁻¹", "motion": "It's mostly a motion of other atoms, with under a tenth of its kinetic energy on P#1.", "shares_of_its_kinetic_energy": {"C#5": 0.32, "C#4": 0.23, "C#3": 0.18}, "moves_for_a_longest_of_1": {"P#1": "0.06 -0.03 0.07", "C#2": "0.06 0.00 0.07", "C#3": "-0.19 -0.47 0.56", "C#4": "0.50 0.56 -0.40", "C#5": "-0.71 0.02 -0.70", "C#7": "0.06 0.01 -0.01", "C#8": "-0.02 0.00 0.04"}, "changes_of_bonds_with_those_moves": {"P#1–C#4": 0.35, "P#1–C#3": -0.11}, "by_method_cm⁻¹": {"r²SCAN": 722, "HSE06": 728, "PBEsol": 712, "RPBE": 719, "r²SCAN on a shifted 2×2×2 k-mesh": 724}, "methods'_range_as_%_of_their_mean": 2.2}, {"r²SCAN_wavenumber_cm⁻¹": 719, "degeneracy": 1, "lies": "in the gap between the host's phonon bands, from 644 to 743 cm⁻¹", "motion": "It's mostly a motion of other atoms, with under a tenth of its kinetic energy on P#1.", "shares_of_its_kinetic_energy": {"C#5": 0.58, "P#1": 0.07}, "moves_for_a_longest_of_1": {"P#1": "0.12 0.12 -0.12", "C#2": "-0.05 0.00 0.04", "C#3": "-0.07 -0.07 0.00", "C#4": "0.00 -0.05 0.08", "C#5": "-0.45 -0.77 0.46"}, "changes_of_bonds_with_those_moves": {"P#1–C#2": -0.11, "P#1–C#4": -0.14, "P#1–C#3": -0.15, "P#1–C#5": 1.16}, "isotopes_in_r²SCAN": [{"change": "¹³C in place of ¹²C at C#5", "wavenumber_cm⁻¹": 702, "shift_cm⁻¹": -17.6}], "by_method_cm⁻¹": {"r²SCAN": 719, "HSE06": 737, "PBEsol": 718, "RPBE": 720, "r²SCAN on a shifted 2×2×2 k-mesh": 721}, "methods'_range_as_%_of_their_mean": 2.6}], "light_atoms_in_r²SCAN": [{"atom": "P#1", "neighbours_Å": {"C#2": 1.704, "C#4": 1.846, "C#3": 1.846, "C#5": 1.853}, "principal_axes": [{"axis": "-0.50 0.71 0.50", "force_constant_eV/Å²": 38.4, "own_wavenumber_cm⁻¹": 580, "quartiles_cm⁻¹": [310, 450, 620]}, {"axis": "0.72 0.01 0.70", "force_constant_eV/Å²": 28.7, "own_wavenumber_cm⁻¹": 502, "quartiles_cm⁻¹": [360, 440, 560]}, {"axis": "-0.49 -0.70 0.51", "force_constant_eV/Å²": 25.7, "own_wavenumber_cm⁻¹": 475, "quartiles_cm⁻¹": [330, 390, 550]}]}], "bonds_by_method_Å": {"P#1–C#2": {"r²SCAN": 1.704, "HSE06": 1.704, "PBEsol": 1.71, "RPBE": 1.714, "r²SCAN on a shifted 2×2×2 k-mesh": 1.702}}, "host_crystal": {"primitive_cell_Å": ["2.1783 -2.1783 0.0000", "-2.1783 0.0000 -2.1783", "2.1783 2.1783 0.0000"], "supercell_matrices": {"90 sites": [[1, 2, 4], [-1, 3, 1], [-4, -3, -2]]}}, "run_times": ["r²SCAN relaxation, force constants and local modes, in VASP, in the small cell (89 atoms): 7,664 s on 16 vCPUs (AMD EPYC).", "HSE06 relaxation and displacements, in VASP, in the small cell (89 atoms): 1,372 s on 32 vCPUs (Intel Xeon).", "PBEsol relaxation and displacements, in VASP, in the small cell (89 atoms): 538 s on 16 vCPUs (AMD EPYC).", "RPBE relaxation and displacements, in VASP, in the small cell (89 atoms): 628 s on 16 vCPUs (AMD EPYC).", "r²SCAN relaxation and displacements, in VASP, in the small cell, on a 2×2×2 k-mesh (89 atoms): 4,744 s on 16 vCPUs (AMD EPYC).", "r²SCAN single point at another spin, in VASP, in the small cell, 2 runs (89 atoms): 93 to 191 s each on 16 vCPUs (AMD EPYC)."]}